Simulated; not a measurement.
{"series": "Wet etching of GeH(GeH₃)₂–H by water", "what_changes": "the number of explicit waters", "about": "These values are gathered from the members' own records, and the series may have further members that aren't given here. A pair of members is compared in the methods that have both. The methods disagree on it if two put it in opposite orders, each by more than any stated margin, and it's otherwise too close to tell if one is within that margin. Signs are counted likewise. A percentage is null where the mean size is within the margin. Agreement between methods doesn't show that they're right.", "quantities": [{"quantity": "the free-energy barrier at 25 °C, in kJ/mol, as the largest rise from the separate reactants, their complex or an intermediate", "methods_and_checks": ["Each cluster is a free molecule, whose name gives the bond that breaks after a dash, or as atoms 1 and 2 of its SMILES, and one step's rate isn't a film's etch rate. The functionals' values are def2-TZVPD single points by PySCF 2.15.1, in SMD water unless another continuum is named, on B3LYP-D4's structures, which a learned potential proposed, and with B3LYP-D4's vibrations. Any CCSD(T) is Psi4 1.11's DLPNO, with MP2's correction to the basis limit and ωB97M-V's solvation. The separate reactants are the cluster alone, and the etchant with its waters, each at 1 mol/L but for water, which is pure. Every method's barrier is along the path whose top is the lowest found by ωB97M-V, though it may start from a minimum beside that path, and every method's highest free energy is on that same path, which needn't be the lowest by the other methods. These calculations missed their check against measurements. ωB97M-V's barriers are 13 kJ/mol (17%) off on average for molecules in water, and order 49 of 53 clearly different pairs rightly, but its differences are about as far off as the measured ones are large. Against films' etch rates it's 27 kJ/mol (30%) off for Si, Ge and their compounds, and 44 (54%) too low for metals' oxides. It orders only 24 of 35 clear pairs of films rightly, and wrongly makes nitride faster than silica in dilute HF, and Ge slower than Si in H₂O₂."], "members": [{"member": "no further water molecules", "note": "Direct.", "ωB97M-V": 212.4, "PBE0-D3(BJ)": 206.0, "r²SCAN-D4": 201.3, "LC-ωPBE-D3(BJ)": 222.2, "CCSD(T)": 229.9, "ωB97M-V in C-PCM": 212.8}, {"member": "1 further water molecule", "note": "Direct.", "ωB97M-V": 211.9, "PBE0-D3(BJ)": 205.3, "r²SCAN-D4": 202.0, "LC-ωPBE-D3(BJ)": 220.4, "ωB97M-V in C-PCM": 214.6}, {"member": "2 further water molecules", "note": "Direct.", "ωB97M-V": 214.8, "PBE0-D3(BJ)": 209.8, "r²SCAN-D4": 203.9, "LC-ωPBE-D3(BJ)": 217.1, "ωB97M-V in C-PCM": 262.2}, {"member": "3 further water molecules", "note": "Direct.", "ωB97M-V": 189.2, "PBE0-D3(BJ)": 177.6, "r²SCAN-D4": 167.4, "LC-ωPBE-D3(BJ)": 189.4, "CCSD(T)": 211.9, "ωB97M-V in C-PCM": 199.9}, {"member": "4 further water molecules", "note": "Direct.", "ωB97M-V": 189.9, "PBE0-D3(BJ)": 178.1, "r²SCAN-D4": 166.6, "LC-ωPBE-D3(BJ)": 189.7, "ωB97M-V in C-PCM": 205.6}, {"member": "6 further water molecules", "note": "Direct.", "ωB97M-V": 192.5, "PBE0-D3(BJ)": 185.4, "r²SCAN-D4": 176.1, "LC-ωPBE-D3(BJ)": 190.4, "ωB97M-V in C-PCM": 208.4}], "agreement": {"margin": 4.0, "all methods": {"on_each_member's_sign": {"agree": 6, "disagree": 0}, "on_each_pair's_order": {"agree": 9, "disagree": 1, "too_close_to_tell": 5}}, "PBE0-D3(BJ) against ωB97M-V": {"on_each_member's_sign": {"agree": 6, "disagree": 0}, "on_each_pair's_order": {"agree": 9, "disagree": 0, "too_close_to_tell": 6}, "mean_difference": -8.08, "mean_absolute_difference_as_percent_of_the_mean_size": 4.0, "mean_absolute_difference_in_changes_between_members_as_percent_of_their_mean_size": 23.3}, "r²SCAN-D4 against ωB97M-V": {"on_each_member's_sign": {"agree": 6, "disagree": 0}, "on_each_pair's_order": {"agree": 9, "disagree": 0, "too_close_to_tell": 6}, "mean_difference": -15.6, "mean_absolute_difference_as_percent_of_the_mean_size": 7.7, "mean_absolute_difference_in_changes_between_members_as_percent_of_their_mean_size": 48.9}, "LC-ωPBE-D3(BJ) against ωB97M-V": {"on_each_member's_sign": {"agree": 6, "disagree": 0}, "on_each_pair's_order": {"agree": 9, "disagree": 0, "too_close_to_tell": 6}, "mean_difference": 3.08, "mean_absolute_difference_as_percent_of_the_mean_size": 1.9, "mean_absolute_difference_in_changes_between_members_as_percent_of_their_mean_size": 40.8}, "ωB97M-V in C-PCM against ωB97M-V": {"on_each_member's_sign": {"agree": 6, "disagree": 0}, "on_each_pair's_order": {"agree": 9, "disagree": 0, "too_close_to_tell": 6}, "mean_difference": 15.5, "mean_absolute_difference_as_percent_of_the_mean_size": 7.7, "mean_absolute_difference_in_changes_between_members_as_percent_of_their_mean_size": 130.1}, "CCSD(T) against ωB97M-V": {"on_each_member's_sign": {"agree": 2, "disagree": 0}, "on_each_pair's_order": {"agree": 1, "disagree": 0}, "mean_difference": 20.1, "mean_absolute_difference_as_percent_of_the_mean_size": 10.0, "mean_absolute_difference_in_changes_between_members_as_percent_of_their_mean_size": 22.4}}}, {"quantity": "the path's highest free energy above the separate reactants at 25 °C, in kJ/mol", "methods_and_checks": ["Each cluster is a free molecule, whose name gives the bond that breaks after a dash, or as atoms 1 and 2 of its SMILES, and one step's rate isn't a film's etch rate. The functionals' values are def2-TZVPD single points by PySCF 2.15.1, in SMD water unless another continuum is named, on B3LYP-D4's structures, which a learned potential proposed, and with B3LYP-D4's vibrations. Any CCSD(T) is Psi4 1.11's DLPNO, with MP2's correction to the basis limit and ωB97M-V's solvation. The separate reactants are the cluster alone, and the etchant with its waters, each at 1 mol/L but for water, which is pure. Every method's barrier is along the path whose top is the lowest found by ωB97M-V, though it may start from a minimum beside that path, and every method's highest free energy is on that same path, which needn't be the lowest by the other methods. These calculations missed their check against measurements. ωB97M-V's barriers are 13 kJ/mol (17%) off on average for molecules in water, and order 49 of 53 clearly different pairs rightly, but its differences are about as far off as the measured ones are large. Against films' etch rates it's 27 kJ/mol (30%) off for Si, Ge and their compounds, and 44 (54%) too low for metals' oxides. It orders only 24 of 35 clear pairs of films rightly, and wrongly makes nitride faster than silica in dilute HF, and Ge slower than Si in H₂O₂."], "members": [{"member": "no further water molecules", "ωB97M-V": 212.4, "PBE0-D3(BJ)": 206.0, "r²SCAN-D4": 201.3, "LC-ωPBE-D3(BJ)": 222.2, "CCSD(T)": 229.9, "ωB97M-V in C-PCM": 212.8}, {"member": "1 further water molecule", "ωB97M-V": 211.9, "PBE0-D3(BJ)": 205.3, "r²SCAN-D4": 202.0, "LC-ωPBE-D3(BJ)": 220.4, "ωB97M-V in C-PCM": 214.6}, {"member": "2 further water molecules", "ωB97M-V": 214.8, "PBE0-D3(BJ)": 209.8, "r²SCAN-D4": 203.9, "LC-ωPBE-D3(BJ)": 217.1, "ωB97M-V in C-PCM": 262.2}, {"member": "3 further water molecules", "ωB97M-V": 189.2, "PBE0-D3(BJ)": 177.6, "r²SCAN-D4": 167.4, "LC-ωPBE-D3(BJ)": 189.4, "CCSD(T)": 211.9, "ωB97M-V in C-PCM": 199.9}, {"member": "4 further water molecules", "ωB97M-V": 189.9, "PBE0-D3(BJ)": 178.1, "r²SCAN-D4": 166.6, "LC-ωPBE-D3(BJ)": 189.7, "ωB97M-V in C-PCM": 205.6}, {"member": "6 further water molecules", "ωB97M-V": 192.5, "PBE0-D3(BJ)": 185.4, "r²SCAN-D4": 176.1, "LC-ωPBE-D3(BJ)": 190.4, "ωB97M-V in C-PCM": 208.4}], "agreement": {"margin": 4.0, "all methods": {"on_each_member's_sign": {"agree": 6, "disagree": 0}, "on_each_pair's_order": {"agree": 9, "disagree": 1, "too_close_to_tell": 5}}, "PBE0-D3(BJ) against ωB97M-V": {"on_each_member's_sign": {"agree": 6, "disagree": 0}, "on_each_pair's_order": {"agree": 9, "disagree": 0, "too_close_to_tell": 6}, "mean_difference": -8.08, "mean_absolute_difference_as_percent_of_the_mean_size": 4.0, "mean_absolute_difference_in_changes_between_members_as_percent_of_their_mean_size": 23.3}, "r²SCAN-D4 against ωB97M-V": {"on_each_member's_sign": {"agree": 6, "disagree": 0}, "on_each_pair's_order": {"agree": 9, "disagree": 0, "too_close_to_tell": 6}, "mean_difference": -15.6, "mean_absolute_difference_as_percent_of_the_mean_size": 7.7, "mean_absolute_difference_in_changes_between_members_as_percent_of_their_mean_size": 48.9}, "LC-ωPBE-D3(BJ) against ωB97M-V": {"on_each_member's_sign": {"agree": 6, "disagree": 0}, "on_each_pair's_order": {"agree": 9, "disagree": 0, "too_close_to_tell": 6}, "mean_difference": 3.08, "mean_absolute_difference_as_percent_of_the_mean_size": 1.9, "mean_absolute_difference_in_changes_between_members_as_percent_of_their_mean_size": 40.8}, "ωB97M-V in C-PCM against ωB97M-V": {"on_each_member's_sign": {"agree": 6, "disagree": 0}, "on_each_pair's_order": {"agree": 9, "disagree": 0, "too_close_to_tell": 6}, "mean_difference": 15.5, "mean_absolute_difference_as_percent_of_the_mean_size": 7.7, "mean_absolute_difference_in_changes_between_members_as_percent_of_their_mean_size": 130.1}, "CCSD(T) against ωB97M-V": {"on_each_member's_sign": {"agree": 2, "disagree": 0}, "on_each_pair's_order": {"agree": 1, "disagree": 0}, "mean_difference": 20.1, "mean_absolute_difference_as_percent_of_the_mean_size": 10.0, "mean_absolute_difference_in_changes_between_members_as_percent_of_their_mean_size": 22.4}}}]}